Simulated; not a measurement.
{"series": "Adsorption of oxidants on β-Si₃N₄(0001) with 6.0 F and 6.0 NH per nm²", "what_changes": "the oxidant", "about": "These values are gathered from the members' own records, and the series may have further members that aren't given here. A pair of members is compared in the methods that have both. The methods disagree on it if two put it in opposite orders, each by more than any stated margin, and it's otherwise too close to tell if one is within that margin. Signs are counted likewise. A percentage is null where the mean size is within the margin. Agreement between methods doesn't show that they're right.", "quantities": [{"quantity": "adsorption energy, in eV", "methods_and_checks": ["Plane-wave PAW DFT, with one adsorbate in a periodic slab's cell. A learned potential proposed the poses, r²SCAN+rVV10 relaxed the best, and the other functionals took its lowest structure, which they relaxed again on metals and left as it was elsewhere, so another form may be lower in them. Each value is for the lowest structure found in which the adsorbate stays whole, counted from the clean slab and the free adsorbate, and is negative for binding. A member that reacted in every start, or in effect in its lowest structure, is missing. Reactions weren't searched for and no barrier was calculated, so a member with no remark on a lower product may be only metastable too. Members can also differ in their cell, as each one's coverage shows, and unlike surfaces in their slab's thickness and in how fully they're ended."], "members": [{"member": "H2O", "note": "0.7 per nm²; hydrogen-bonded; its class is unchecked against measurements", "r²SCAN+rVV10": -0.44, "rev-vdW-DF2": -0.38, "RPBE-D3": -0.38, "HSE06-D3": -0.39, "ωB97M-V": -0.42}, {"member": "H2O2", "note": "0.7 per nm²; hydrogen-bonded; its class is unchecked against measurements", "r²SCAN+rVV10": -0.59, "rev-vdW-DF2": -0.5, "RPBE-D3": -0.45, "HSE06-D3": -0.49, "ωB97M-V": -0.55}, {"member": "O2", "note": "0.7 per nm²; no bond to the surface; its class is unchecked against measurements", "r²SCAN+rVV10": -0.17, "rev-vdW-DF2": -0.12, "RPBE-D3": -0.12, "HSE06-D3": -0.12, "ωB97M-V": -0.15}, {"member": "O3", "note": "0.7 per nm²; hydrogen-bonded; its class is unchecked against measurements; its own record has a doubt", "r²SCAN+rVV10": -0.35, "rev-vdW-DF2": -0.29, "RPBE-D3": -0.24, "HSE06-D3": -0.21}, {"member": "N2O", "note": "0.7 per nm²; no bond to the surface; its class is unchecked against measurements", "r²SCAN+rVV10": -0.26, "rev-vdW-DF2": -0.2, "RPBE-D3": -0.2, "HSE06-D3": -0.23, "ωB97M-V": -0.26}, {"member": "CO2", "note": "0.7 per nm²; no bond to the surface; its class is unchecked against measurements", "r²SCAN+rVV10": -0.27, "rev-vdW-DF2": -0.19, "RPBE-D3": -0.21, "HSE06-D3": -0.23, "ωB97M-V": -0.25}], "agreement": {"margin": 0.05, "all methods": {"on_each_member's_sign": {"agree": 6, "disagree": 0}, "on_each_pair's_order": {"agree": 12, "disagree": 0, "too_close_to_tell": 3}}, "rev-vdW-DF2 against r²SCAN+rVV10": {"on_each_member's_sign": {"agree": 6, "disagree": 0}, "on_each_pair's_order": {"agree": 14, "disagree": 0, "too_close_to_tell": 1}, "mean_difference": 0.0667, "mean_absolute_difference_as_percent_of_the_mean_size": 19.2, "mean_absolute_difference_in_changes_between_members_as_percent_of_their_mean_size": 9.6}, "RPBE-D3 against r²SCAN+rVV10": {"on_each_member's_sign": {"agree": 6, "disagree": 0}, "on_each_pair's_order": {"agree": 12, "disagree": 0, "too_close_to_tell": 3}, "mean_difference": 0.08, "mean_absolute_difference_as_percent_of_the_mean_size": 23.1, "mean_absolute_difference_in_changes_between_members_as_percent_of_their_mean_size": 22.1}, "HSE06-D3 against r²SCAN+rVV10": {"on_each_member's_sign": {"agree": 6, "disagree": 0}, "on_each_pair's_order": {"agree": 12, "disagree": 0, "too_close_to_tell": 3}, "mean_difference": 0.0683, "mean_absolute_difference_as_percent_of_the_mean_size": 19.7, "mean_absolute_difference_in_changes_between_members_as_percent_of_their_mean_size": 26.8}, "ωB97M-V against r²SCAN+rVV10": {"on_each_member's_sign": {"agree": 5, "disagree": 0}, "on_each_pair's_order": {"agree": 9, "disagree": 0, "too_close_to_tell": 1}, "mean_difference": 0.02, "mean_absolute_difference_as_percent_of_the_mean_size": 5.8, "mean_absolute_difference_in_changes_between_members_as_percent_of_their_mean_size": 7.8}}}]}